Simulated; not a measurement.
{"series": "On a face-centred cubic metal's (111) face with an adatom, a metal atom takes 2 Cl and then 1 CO", "what_changes": "the metal", "about": "These values are gathered from the members' own records, and the series may have further members that aren't given here. A pair of members is compared in the methods that have both. The methods disagree on it if two put it in opposite orders, each by more than any stated margin, and it's otherwise too close to tell if one is within that margin. Signs are counted likewise. A percentage is null where the mean size is within the margin. Agreement between methods doesn't show that they're right.", "quantities": [{"quantity": "the energy to take up the last ligand, in eV", "methods_and_checks": ["A model of a step in thermal atomic layer etching. Materials and reagents are varied systematically, so this pair needn't be a known or workable etch. Each value is the energy of its equation's right side less the left, so a large positive one is a very unfavourable step. What isn't in square brackets is a gas. Each gas is the one written molecule, though some would condense or form dimers, as those of Al and Ga do strongly. Plane-wave PAW DFT, with no zero-point terms. Learned potentials proposed the structures, r²SCAN+rVV10 converged them, and any other method is a single point on those. RPBE has no dispersion term, so can put a state that dispersion binds, as it does a large adsorbed molecule, far too high. This sort of step hasn't been checked against measurements on surfaces."], "members": [{"member": "Ir", "note": "[Ir with 2 Cl] + CO → [Ir with 2 Cl and 1 CO]. No carbonyl was checked against measurements, and these methods may all bind CO far too strongly. The hybrids bind two CO to gaseous CoCl₂, NiCl₂ and CuCl 24 to 59% more weakly than r²SCAN+rVV10 does. By a learned potential, the surface with 2 Cl and 1 CO on its Ir atom is metastable by about 0.2 eV.", "r²SCAN+rVV10": -2.33, "rev-vdW-DF2": -2.17, "RPBE": -1.89}, {"member": "Ni", "note": "[Ni with 2 Cl] + CO → [Ni with 2 Cl and 1 CO]. No carbonyl was checked against measurements, and these methods may all bind CO far too strongly. The hybrids bind two CO to gaseous CoCl₂, NiCl₂ and CuCl 24 to 59% more weakly than r²SCAN+rVV10 does. By a learned potential, the surface with 2 Cl and 1 CO on its Ni atom is metastable by about 0.3 eV.", "r²SCAN+rVV10": -1.87, "rev-vdW-DF2": -1.58, "RPBE": -0.83}, {"member": "Rh", "note": "[Rh with 2 Cl] + CO → [Rh with 2 Cl and 1 CO]. No carbonyl was checked against measurements, and these methods may all bind CO far too strongly. The hybrids bind two CO to gaseous CoCl₂, NiCl₂ and CuCl 24 to 59% more weakly than r²SCAN+rVV10 does. By DFT, the surface with 2 Cl and 1 CO on its Rh atom is metastable by about 0.4 eV. Its own record lists a doubt.", "r²SCAN+rVV10": -2.03, "rev-vdW-DF2": -1.79, "RPBE": -1.28}], "agreement": {"margin": 0.03, "rev-vdW-DF2 against r²SCAN+rVV10": {"on_each_member's_sign": {"agree": 3, "disagree": 0}, "on_each_pair's_order": {"agree": 3, "disagree": 0}, "mean_difference": 0.23, "mean_absolute_difference_as_percent_of_the_mean_size": 11.1, "mean_absolute_difference_in_changes_between_members_as_percent_of_their_mean_size": 28.3}, "RPBE against r²SCAN+rVV10": {"on_each_member's_sign": {"agree": 3, "disagree": 0}, "on_each_pair's_order": {"agree": 3, "disagree": 0}, "mean_difference": 0.743, "mean_absolute_difference_as_percent_of_the_mean_size": 35.8, "mean_absolute_difference_in_changes_between_members_as_percent_of_their_mean_size": 130.4}}}, {"quantity": "the energy for the atom to leave with its ligands, in eV", "methods_and_checks": ["A model of a step in thermal atomic layer etching. Materials and reagents are varied systematically, so this pair needn't be a known or workable etch. Each value is the energy of its equation's right side less the left, so a large positive one is a very unfavourable step. What isn't in square brackets is a gas. Each gas is the one written molecule, though some would condense or form dimers, as those of Al and Ga do strongly. Plane-wave PAW DFT, with no zero-point terms. Learned potentials proposed the structures, r²SCAN+rVV10 converged them, and any other method is a single point on those. RPBE has no dispersion term, so can put a state that dispersion binds, as it does a large adsorbed molecule, far too high. This sort of step hasn't been checked against measurements on surfaces."], "members": [{"member": "Ir", "note": "[Ir with 2 Cl and 1 CO] → [flat surface] + IrCl₂(CO). No carbonyl was checked against measurements, and these methods may all bind CO far too strongly. The hybrids bind two CO to gaseous CoCl₂, NiCl₂ and CuCl 24 to 59% more weakly than r²SCAN+rVV10 does. By a learned potential, the surface with 2 Cl and 1 CO on its Ir atom is metastable by about 0.2 eV.", "r²SCAN+rVV10": 4.33, "rev-vdW-DF2": 3.98, "RPBE": 2.45}, {"member": "Ni", "note": "[Ni with 2 Cl and 1 CO] → [flat surface] + NiCl₂(CO). No carbonyl was checked against measurements, and these methods may all bind CO far too strongly. The hybrids bind two CO to gaseous CoCl₂, NiCl₂ and CuCl 24 to 59% more weakly than r²SCAN+rVV10 does. In r²SCAN+rVV10 another spin of NiCl₂(CO) lies within 0.3 eV, which the other methods didn't calculate and may prefer. By a learned potential, the surface with 2 Cl and 1 CO on its Ni atom is metastable by about 0.3 eV.", "r²SCAN+rVV10": 4.33, "rev-vdW-DF2": 3.92, "RPBE": 2.13}, {"member": "Rh", "note": "[Rh with 2 Cl and 1 CO] → [flat surface] + RhCl₂(CO). No carbonyl was checked against measurements, and these methods may all bind CO far too strongly. The hybrids bind two CO to gaseous CoCl₂, NiCl₂ and CuCl 24 to 59% more weakly than r²SCAN+rVV10 does. By DFT, the surface with 2 Cl and 1 CO on its Rh atom is metastable by about 0.4 eV. Its own record lists a doubt.", "r²SCAN+rVV10": 4.53, "rev-vdW-DF2": 4.0, "RPBE": 2.33}], "agreement": {"margin": 0.03, "all methods but RPBE": {"on_each_member's_sign": {"agree": 3, "disagree": 0}, "on_each_pair's_order": {"agree": 1, "disagree": 0, "too_close_to_tell": 2}}, "all methods": {"on_each_member's_sign": {"agree": 3, "disagree": 0}, "on_each_pair's_order": {"agree": 1, "disagree": 1, "too_close_to_tell": 1}}, "rev-vdW-DF2 against r²SCAN+rVV10": {"on_each_member's_sign": {"agree": 3, "disagree": 0}, "on_each_pair's_order": {"agree": 1, "disagree": 0, "too_close_to_tell": 2}, "mean_difference": -0.43, "mean_absolute_difference_as_percent_of_the_mean_size": 9.8, "mean_absolute_difference_in_changes_between_members_as_percent_of_their_mean_size": 90.0}, "RPBE against r²SCAN+rVV10": {"on_each_member's_sign": {"agree": 3, "disagree": 0}, "on_each_pair's_order": {"agree": 1, "disagree": 1, "too_close_to_tell": 1}, "mean_difference": -2.09, "mean_absolute_difference_as_percent_of_the_mean_size": 47.6, "mean_absolute_difference_in_changes_between_members_as_percent_of_their_mean_size": 160.0}}}, {"quantity": "the energy of the whole removal from this site, in eV", "methods_and_checks": ["A model of a step in thermal atomic layer etching. Materials and reagents are varied systematically, so this pair needn't be a known or workable etch. Each value is the energy of its equation's right side less the left, so a large positive one is a very unfavourable step. What isn't in square brackets is a gas. Each gas is the one written molecule, though some would condense or form dimers, as those of Al and Ga do strongly. Plane-wave PAW DFT, with no zero-point terms. Learned potentials proposed the structures, r²SCAN+rVV10 converged them, and any other method is a single point on those. RPBE has no dispersion term, so can put a state that dispersion binds, as it does a large adsorbed molecule, far too high. This sort of step hasn't been checked against measurements on surfaces."], "members": [{"member": "Ir", "note": "[surface] + 2 HCl + CO → [flat surface] + IrCl₂(CO) + H₂. No carbonyl was checked against measurements, and these methods may all bind CO far too strongly. The hybrids bind two CO to gaseous CoCl₂, NiCl₂ and CuCl 24 to 59% more weakly than r²SCAN+rVV10 does.", "r²SCAN+rVV10": -0.92, "rev-vdW-DF2": -0.76, "RPBE": -1.01}, {"member": "Ni", "note": "[surface] + 2 HCl + CO → [flat surface] + NiCl₂(CO) + H₂. No carbonyl was checked against measurements, and these methods may all bind CO far too strongly. The hybrids bind two CO to gaseous CoCl₂, NiCl₂ and CuCl 24 to 59% more weakly than r²SCAN+rVV10 does. In r²SCAN+rVV10 another spin of NiCl₂(CO) lies within 0.3 eV, which the other methods didn't calculate and may prefer.", "r²SCAN+rVV10": -1.1, "rev-vdW-DF2": -0.57, "RPBE": -0.72}, {"member": "Rh", "note": "[surface] + 2 HCl + CO → [flat surface] + RhCl₂(CO) + H₂. No carbonyl was checked against measurements, and these methods may all bind CO far too strongly. The hybrids bind two CO to gaseous CoCl₂, NiCl₂ and CuCl 24 to 59% more weakly than r²SCAN+rVV10 does. Its own record lists a doubt.", "r²SCAN+rVV10": -0.78, "rev-vdW-DF2": -0.75, "RPBE": -0.83}], "agreement": {"margin": 0.03, "all methods but RPBE": {"on_each_member's_sign": {"agree": 3, "disagree": 0}, "on_each_pair's_order": {"agree": 0, "disagree": 2, "too_close_to_tell": 1}}, "all methods": {"on_each_member's_sign": {"agree": 3, "disagree": 0}, "on_each_pair's_order": {"agree": 0, "disagree": 2, "too_close_to_tell": 1}}, "rev-vdW-DF2 against r²SCAN+rVV10": {"on_each_member's_sign": {"agree": 3, "disagree": 0}, "on_each_pair's_order": {"agree": 0, "disagree": 2, "too_close_to_tell": 1}, "mean_difference": 0.24, "mean_absolute_difference_as_percent_of_the_mean_size": 25.7, "mean_absolute_difference_in_changes_between_members_as_percent_of_their_mean_size": 156.2}, "RPBE against r²SCAN+rVV10": {"on_each_member's_sign": {"agree": 3, "disagree": 0}, "on_each_pair's_order": {"agree": 1, "disagree": 2}, "mean_difference": 0.08, "mean_absolute_difference_as_percent_of_the_mean_size": 18.6, "mean_absolute_difference_in_changes_between_members_as_percent_of_their_mean_size": 146.9}}}, {"quantity": "the energy of the whole removal from the bulk crystal, in eV", "methods_and_checks": ["A model of a step in thermal atomic layer etching. Materials and reagents are varied systematically, so this pair needn't be a known or workable etch. Each value is the energy of its equation's right side less the left, so a large positive one is a very unfavourable step. What isn't in square brackets is a gas. Each gas is the one written molecule, though some would condense or form dimers, as those of Al and Ga do strongly. Plane-wave PAW DFT, with no zero-point terms. Learned potentials proposed the structures, r²SCAN+rVV10 converged them, and any other method is a single point on those. RPBE has no dispersion term, so can put a state that dispersion binds, as it does a large adsorbed molecule, far too high. This sort of step hasn't been checked against measurements on surfaces."], "members": [{"member": "Ir", "note": "[Ir's share of the crystal] + 2 HCl + CO → IrCl₂(CO) + H₂. No carbonyl was checked against measurements, and these methods may all bind CO far too strongly. The hybrids bind two CO to gaseous CoCl₂, NiCl₂ and CuCl 24 to 59% more weakly than r²SCAN+rVV10 does.", "r²SCAN+rVV10": 1.22, "rev-vdW-DF2": 1.23, "RPBE": 0.78}, {"member": "Ni", "note": "[Ni's share of the crystal] + 2 HCl + CO → NiCl₂(CO) + H₂. No carbonyl was checked against measurements, and these methods may all bind CO far too strongly. The hybrids bind two CO to gaseous CoCl₂, NiCl₂ and CuCl 24 to 59% more weakly than r²SCAN+rVV10 does. In r²SCAN+rVV10 another spin of NiCl₂(CO) lies within 0.3 eV, which the other methods didn't calculate and may prefer.", "r²SCAN+rVV10": 0.21, "rev-vdW-DF2": 0.57, "RPBE": 0.28}, {"member": "Rh", "note": "[Rh's share of the crystal] + 2 HCl + CO → RhCl₂(CO) + H₂. No carbonyl was checked against measurements, and these methods may all bind CO far too strongly. The hybrids bind two CO to gaseous CoCl₂, NiCl₂ and CuCl 24 to 59% more weakly than r²SCAN+rVV10 does. Its own record lists a doubt.", "r²SCAN+rVV10": 0.81, "rev-vdW-DF2": 0.86, "RPBE": 0.46}], "agreement": {"margin": 0.03, "all methods but RPBE": {"on_each_member's_sign": {"agree": 3, "disagree": 0}, "on_each_pair's_order": {"agree": 3, "disagree": 0}}, "all methods": {"on_each_member's_sign": {"agree": 3, "disagree": 0}, "on_each_pair's_order": {"agree": 3, "disagree": 0}}, "rev-vdW-DF2 against r²SCAN+rVV10": {"on_each_member's_sign": {"agree": 3, "disagree": 0}, "on_each_pair's_order": {"agree": 3, "disagree": 0}, "mean_difference": 0.14, "mean_absolute_difference_as_percent_of_the_mean_size": 18.7, "mean_absolute_difference_in_changes_between_members_as_percent_of_their_mean_size": 34.7}, "RPBE against r²SCAN+rVV10": {"on_each_member's_sign": {"agree": 3, "disagree": 0}, "on_each_pair's_order": {"agree": 3, "disagree": 0}, "mean_difference": -0.24, "mean_absolute_difference_as_percent_of_the_mean_size": 38.4, "mean_absolute_difference_in_changes_between_members_as_percent_of_their_mean_size": 50.5}}}]}